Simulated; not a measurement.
{"property": "how strain changes a point defect's energies", "host": "germanium", "formula": "Ge", "defect": "Ti on a site of Ge", "symbol": "Ti_Ge", "method": "Plane-wave PAW DFT, in a supercell of 256 sites with one k-point away from Γ, Gaussian smearing of 0.01 eV and no symmetry, at 0 K and without vibrations, dispersion or spin–orbit coupling. Each charge starts from its own lowest site, structure and spin, which a search of many sites, rebonded shapes and random moves had found in r²SCAN and HSE06, without strain. Other low shapes or spins were tried again here, and any that came lower was taken. HSE06 relaxed the atoms to 0.005 eV/Å without strain, and to 0.01 at each strain of the series. DD-r²SCAN and r²SCAN each moved the atoms again, without strain. Each method has its own lattice and elastic constants, and its cutoff's middle is 390 eV in HSE06, 450 eV in DD-r²SCAN and 450 eV in r²SCAN. DD-r²SCAN is a dielectric-dependent global hybrid on r²SCAN, whose 5.8% of exact exchange is the inverse of r²SCAN's optical permittivity. Each relaxed cell was searched for lower electronic states, with an open shell's net spin held. A strained one starts from the unstrained structure and magnetic order, so another form may come lower under strain. Dipoles come from the stress less the perfect supercell's, averaged over the defect's own symmetry. Charged formation energies have Kumagai and Oba's correction, with r²SCAN's static permittivity and its slope in the strain. Their dipoles take the band edge's own slope, in place of the program's estimated offset.", "known_error": "Against measurements, and as a share of their mean size, HSE06 missed the volumes of 12 dopants in Si, Ge, GaAs and diamond by 20% on average, the pressure shifts of 16 levels in Si, Ge, GaAs and InP by 19%, and the traceless dipoles of 6 defects in Si and diamond by 26%, with every clear sign right. Most of those levels' shifts are largely the band's own. No other host was checked, and so no oxide or nitride.", "definitions": "Strain and stress are positive in tension. The conventional cell's a lies along x and its b in the plane of x and y, and tensors are listed as xx, yy, zz, yz, xz and xy. The elastic dipole is minus the formation energy's slope in the strain, with the atoms' chemical potentials fixed. The relaxation volume is that energy's slope in the pressure, where 1 Å³ is 6.24 meV/GPa. It's the crystal's change of volume at a fixed number of sites. An atom's listed neighbours are only its nearest, and may leave out bonds that are over about a tenth longer. A charged defect's values depend on where its electrons go, and have the Fermi level tied to the valence band's top unless they name the conduction band. Where a strain splits either edge, dipoles and slopes take its mean, while the series takes the highest valence state and the lowest conduction one. Germanium's gap and conduction edge are taken at L, as in the real crystal, though a method can put Γ lower. Under biaxial strain the crystal is a film on the named plane with a free face, and under uniaxial stress a bar along the named direction with free sides, both by linear elasticity. Planes or directions that are alike in HSE06 are listed apart where another method tells them apart. They may be alike only by chance. Otherwise that method's state has less symmetry, or a slight distortion was averaged away in HSE06, and then which of them is singled out is arbitrary. Slopes are for the printed orientation under each equivalent plane or direction. The series takes at each sign the one that lowers the energy most, as if the defect could turn. Each charge is oriented and turned by itself, so the difference of two charges' printed slopes needn't be a level's.", "notes": ["In this host relaxation volumes, and the slopes that follow from them, depend on the supercell's size. In r²SCAN a larger supercell changed 9 of 13 tested states' relaxation volumes in this host by 12 to 36%.", "In r²SCAN the dipole of the charge -1 has other axes than in HSE06, so that state has turned or taken another distortion."], "host_crystal": {"space_group": "Fd-3m", "a_b_c_Å": {"HSE06": [5.686, 5.686, 5.686], "DD-r²SCAN": [5.667, 5.667, 5.667], "r²SCAN": [5.676, 5.676, 5.676]}, "volume_per_atom_Å3": {"HSE06": 22.98, "DD-r²SCAN": 22.75, "r²SCAN": 22.86}, "bulk_modulus_GPa": {"HSE06": 72, "DD-r²SCAN": 74, "r²SCAN": 72}, "elastic_constants_in_HSE06_GPa": {"C11": 128, "C12": 44, "C44": 68}, "band_gap_eV": {"HSE06": 0.74, "DD-r²SCAN": 0.67, "r²SCAN": 0.43}, "gap_under_pressure_meV_per_GPa": {"HSE06": 50.6, "DD-r²SCAN": 48.3, "r²SCAN": 46.5}, "dipole_to_add_per_unit_charge_for_the_conduction_band_in_HSE06_eV": [3.7, 3.7, 3.7, 0.0, 0.0, 0.0]}, "states": [{"charge": 0, "net_spin_μB": 0, "structure_in_HSE06": {"point_group_within_0.04_Å": "-43m", "in_words": "One Ti has 4 Ge at 2.53 Å, and lies on a site of Ge, which in the perfect crystal has 4 neighbours at a mean 2.46 Å.", "nearest_atoms_Å": ["Ti 0.00 0.00 0.00", "Ge 1.46 -1.46 -1.46", "Ge -1.46 1.46 -1.46", "Ge -1.46 -1.46 1.46", "Ge 1.46 1.46 1.46"]}, "Bader_charges_and_volumes_in_HSE06": "Ti +1.36 e and 14.1 Å³", "elastic_dipole_eV": {"HSE06": [3.3, 3.3, 3.3, 0.0, 0.0, 0.0], "DD-r²SCAN": [3.5, 3.5, 3.5, 0.0, 0.0, 0.0], "r²SCAN": [3.4, 3.4, 3.4, 0.0, 0.0, 0.0]}, "relaxation_volume_Å3": {"HSE06": 7.3, "DD-r²SCAN": 7.6, "r²SCAN": 7.7}, "slopes_of_the_formation_energy": {"meV_per_%_of_biaxial_strain": {"(0 0 1), (0 1 0), (1 0 0)": {"HSE06": -43, "DD-r²SCAN": -46, "r²SCAN": -45}}, "meV_per_%_of_strain_under_uniaxial_stress": {"[1 1 0], [1 -1 0], [1 0 -1], [0 1 1], [1 0 1], [0 1 -1]": {"HSE06": -21, "DD-r²SCAN": -22, "r²SCAN": -22}}}}, {"charge": -1, "net_spin_μB": 1, "structure_in_HSE06": {"point_group_within_0.04_Å": "-42m", "in_words": "One Ti has 4 Ge at 2.53 Å, and lies on a site of Ge, which in the perfect crystal has 4 neighbours at a mean 2.46 Å. The largest moments, in μB, are 0.92 on Ti.", "nearest_atoms_Å": ["Ti 0.00 0.00 0.00", "Ge 1.45 -1.45 -1.48", "Ge -1.45 1.45 -1.48", "Ge -1.45 -1.45 1.48", "Ge 1.45 1.45 1.48"]}, "Bader_charges_and_volumes_in_HSE06": "Ti +1.34 e and 14.2 Å³", "elastic_dipole_eV": {"HSE06": [3.7, 3.7, 5.9, 0.0, 0.0, 0.0], "DD-r²SCAN": [3.5, 3.5, 5.9, 0.0, 0.0, 0.0], "r²SCAN": [3.2, 5.6, 3.2, 0.0, 0.0, 0.0]}, "relaxation_volume_Å3": {"HSE06": 9.8, "DD-r²SCAN": 9.3, "r²SCAN": 9.0}, "relaxation_volume_with_the_Fermi_level_at_the_conduction_band_Å3": {"HSE06": 1.7, "DD-r²SCAN": 1.6, "r²SCAN": 1.5}, "slopes_of_the_formation_energy": {"meV_per_%_of_biaxial_strain": {"(0 0 1)": {"HSE06": -32, "DD-r²SCAN": -29, "r²SCAN": -66}, "(0 1 0)": {"HSE06": -70, "DD-r²SCAN": -70, "r²SCAN": -26}, "(1 0 0)": {"HSE06": -70, "DD-r²SCAN": -70, "r²SCAN": -66}}, "meV_per_%_of_strain_under_uniaxial_stress": {"[1 1 0], [1 -1 0]": {"HSE06": -16, "DD-r²SCAN": -14, "r²SCAN": -32}, "[1 0 -1], [1 0 1]": {"HSE06": -34, "DD-r²SCAN": -34, "r²SCAN": -13}, "[0 1 1], [0 1 -1]": {"HSE06": -34, "DD-r²SCAN": -34, "r²SCAN": -32}}}}], "levels": [{"transition": "(0/-1)", "above_the_valence_band_eV": {"HSE06": 0.36, "DD-r²SCAN": 0.42, "r²SCAN": 0.36}, "growth_of_its_distance_from_the_valence_band_meV_per_GPa": {"HSE06": 16, "DD-r²SCAN": 11, "r²SCAN": 8}, "growth_of_its_distance_from_the_conduction_band_meV_per_GPa": {"HSE06": 35, "DD-r²SCAN": 38, "r²SCAN": 38}}], "agreement_of_the_methods": "Each of the defect's volumes and slopes has 3 methods. Of the 13 that aren't close to zero, they agree on every sign, and their range is a median 9% of the largest size. They agree on the order of the charges' volumes.", "series_in_HSE06": {"hydrostatic_pressure": {"volume_change_%": [-1.5, 0.0, 1.5], "pressure_GPa": [1.13, 0.0, -1.04], "band_gap_eV": [0.796, 0.74, 0.686], "charge_0": {"change_in_formation_energy_meV": [50, 0, -48], "mean_distance_from_Ti_to_its_4_nearest_Ge_Å": [2.515, 2.526, 2.538]}, "charge_-1": {"change_in_formation_energy_meV": [67, 0, -66], "mean_distance_from_Ti_to_its_4_nearest_Ge_Å": [2.518, 2.53, 2.542]}, "(0/-1)_above_the_valence_band_eV": [0.381, 0.364, 0.346]}, "biaxial_strain_on_(0 0 1)_unless_another_is_named": {"strain_%": [-2.0, -1.0, 0.0, 1.0, 2.0], "stress_GPa": [-3.05, -1.47, 0.0, 1.36, 2.62], "volume_change_per_unit_strain": 1.3, "band_gap_eV": [0.715, 0.735, 0.74, 0.598, 0.45], "rise_of_the_valence_top_beyond_its_mean_slope_meV": [101, 48, 0, 91, 179], "what_spin–orbit_coupling_would_add_to_that_rise_meV": [1, 0, 0, -35, -54], "charge_0": {"change_in_formation_energy_meV": [56, 36, 0, -48, -104], "mean_distance_from_Ti_to_its_4_nearest_Ge_Å": [2.506, 2.517, 2.526, 2.536, 2.546]}, "charge_-1": {"plane": ["(0 0 1)", "(0 0 1)", null, "(0 1 0)", "(0 1 0)"], "change_in_formation_energy_meV": [-71, -24, 0, -171, -352], "mean_distance_from_Ti_to_its_4_nearest_Ge_Å": [2.511, 2.52, 2.53, 2.541, 2.551]}, "(0/-1)_above_the_valence_band_eV": [0.236, 0.304, 0.364, 0.241, 0.116]}, "uniaxial_stress_along_[1 1 0]_unless_another_is_named": {"strain_%": [-1.0, 0.0, 1.0], "stress_GPa": [-1.42, 0.0, 1.35], "volume_change_per_unit_strain": 0.64, "band_gap_eV": [0.639, 0.74, 0.616], "rise_of_the_valence_top_beyond_its_mean_slope_meV": [68, 0, 44], "what_spin–orbit_coupling_would_add_to_that_rise_meV": [-27, 0, -12], "charge_0": {"change_in_formation_energy_meV": [16, 0, -25], "mean_distance_from_Ti_to_its_4_nearest_Ge_Å": [2.522, 2.526, 2.531]}, "charge_-1": {"direction": ["[1 1 0]", null, "[1 0 -1]"], "change_in_formation_energy_meV": [-58, 0, -83], "mean_distance_from_Ti_to_its_4_nearest_Ge_Å": [2.525, 2.53, 2.535]}, "(0/-1)_above_the_valence_band_eV": [0.29, 0.364, 0.306]}}, "run_times": ["r²SCAN relaxation and search for lower states of the perfect supercell, in the DFT code (256 atoms): 252 s on 32 vCPUs (AMD EPYC).", "r²SCAN relaxation, in the DFT code, 2 runs (256 atoms): 231 to 333 s each on 16 vCPUs (AMD EPYC).", "HSE06 relaxation and search for lower states of the perfect supercell, in the DFT code (256 atoms): 84 s on one H200.", "HSE06 relaxation and search for lower states, in the DFT code, 2 runs (256 atoms): 117 to 239 s each on one H200.", "HSE06 relaxations and searches for lower states under strain of the perfect supercell, in the DFT code, 5 runs (256 atoms): 146 to 286 s each on one H200.", "HSE06 relaxations and searches for lower states under strain, in the DFT code, 2 runs (256 atoms): 809 to 1,627 s each on one H200.", "r²SCAN relaxation, in the DFT code, 2 runs (256 atoms): 472 to 1,084 s each on 32 vCPUs (AMD EPYC).", "DD-r²SCAN relaxation and search for lower states of the perfect supercell, in the DFT code (256 atoms): 108 s on one H200.", "DD-r²SCAN relaxation and search for lower states, in the DFT code, 2 runs (256 atoms): 137 to 290 s each on one H200.", "r²SCAN relaxation and search for lower states, in the DFT code, 2 runs (256 atoms): 927 to 2,528 s each on 32 vCPUs (AMD EPYC)."]}